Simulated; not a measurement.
{"reaction": "MoO2Br2 + CH3CH2OH → MoO2(CH3CH2O)Br + HBr", "what": "Protolysis in the gas: the CH3CH2O of CH3CH2OH takes the place of Br on Mo, and that leaves with its H.", "about": "One reaction of two uncharged molecules in the gas. The first is a precursor for atomic layer or chemical vapour deposition, a fragment of one or the product of its earlier exchanges, and the other a co-reactant, etchant, by-product or radical that it may meet. Such reactions run where doses overlap, and are only analogues of those on a surface. The reaction was listed by rule, so the same pair may react faster in another way, and its molecules may never have been made. Each is taken as a monomer, though some, such as BH3 and many of Al's, dimerise. Formulas show which atoms are joined, and no multiple bonds.", "method": {"program": "PySCF 2.15.1, in Gaussian basis sets with density fitting. Elements beyond Kr have scalar-relativistic core potentials, and lighter ones no relativity.", "search": "The learned potential OrbMol-v2 searched each molecule's shapes, conformers and spins. It sought the path from random guesses with the bonds half made, and by drawing the free molecules together, and followed each saddle down on both sides. Isomers of one complex are taken to interconvert freely.", "structures": "The lowest few forms of each molecule and the lowest path's saddles were relaxed in ωB97X-D3(BJ), in def2-TZVP with def2-SVP on C and H. So were that path's intermediates, and the reactants' complex and the deepest one where the potential binds them by over 34 kJ/mol, in one whole spin. That functional also gave the harmonic vibrations (by finite differences), the dipoles, the Mayer bond orders and the Hirshfeld charges, whose free atoms are spherical, spin-restricted Hartree–Fock ones.", "energies": "Single points on those structures in def2-TZVPD, with no counterpoise correction. ωB97M-V is the main method, and each molecule has the spin that is lowest in it. Open shells are unrestricted, and so is a singlet saddle, pair's complex or molecule with a partly filled d shell, where ωB97X-D3(BJ) finds that lower. Those states were tested for stability only in that functional, from which the others start. The d⁰ molecules of Cr, Ru and Os were tested too, unless a doubt says otherwise, but are taken as open shells only where all four functionals prefer that by 8 kJ/mol or more, since exact exchange favours it. Other singlet molecules are restricted and untested. r²SCAN has no exact exchange, and usually puts barriers too low. Spin–orbit coupling is left out, but for the levels of free O, OH and halogen atoms, which are from separate first-order PBE0 runs in our DFT code.", "CCSD(T)": "On restricted Hartree–Fock orbitals with a frozen core, in def2-TZVPP, plus MP2's change on going to def2-QZVPP. It isn't extrapolated to a complete basis. Transition metals' outer s and p shells, and the d shells of Ga to Br and In to I, are correlated in these valence bases with no counterpoise correction, which overbinds their saddles and complexes (by up to 26 kJ/mol, or 39%, in a few tests in MP2).", "thermal_terms": "Ideal gases at 1 bar, of rigid rotors with unscaled harmonic vibrations, each in one conformer. The entropy of modes under about 100 cm⁻¹ is damped by Grimme's formula. All the methods share these terms.", "rates": "Transition-state theory from the free reactants over each saddle, with Eckart's tunnelling. That is in series with their meeting, as hard spheres 5 Å across, and with the products' parting, by detailed balance with such a meeting (or for a single product, with its falling apart at kT/h). They're forward rates, in the limit of high pressure, with any complex in a steady state. An error of 10 kJ/mol changes one eightfold at 300 °C. The shared entropies' error can be tenfold too, and isn't in the spread."}, "known_errors": ["Against measurements on small molecules, ωB97M-V missed three of our five marks. Its reaction enthalpies are off by 7 kJ/mol on average (8%) in 27 cases with no transition metal, which passed, and by 20 (24%) in 14 with one, which missed. Its 16 rates of abstraction are off threefold on average, which passed. Its 12 other rates are off twentyfold, and their changes between like cases by 106%, which missed. The worst are its only two of transition metals: Ti(NMe2)4 with NH3 is ten million times too slow, for no known reason, and Fe(CO)4 with H2, which changes spin, 20,000 times too fast. Its 20 activation energies are off by 7 kJ/mol (42%), which missed. In that order CCSD(T), which lacks that Ti case, is off by 6%, 16%, elevenfold, eightfold and 21%. Four more cases have no calculated rate. Nearly all the rates are of silanes and germanes, and none is of Mo, W, Ru, Rh or Ir, nor of an exchange between centres, a silylation, an addition to an oxo or a transfer of O.", "In 47 random cases with a rate, most of them small, a separate search from other random starts gave one over ten times higher in 1 (2%), by 300,000 times, and over ten times lower in 2.", "DFT refines only the potential's lowest saddle for a stage, unless that fails. "], "molecules": {"MoO2Br2": {"spin": "singlet", "reacting_bonds": ["Mo–Br 2.38 Å, order 1.03"], "charges_e": ["Mo +0.83"], "dipole_D": 1.25, "symmetry_number": 2}, "CH3CH2OH": {"spin": "singlet", "reacting_bonds": ["H–O 0.96 Å, order 0.98"], "dipole_D": 1.66, "symmetry_number": 1}, "MoO2(CH3CH2O)Br": {"spin": "singlet", "reacting_bonds": ["Mo–O 1.84 Å, order 0.96"], "charges_e": ["Mo +0.90"], "dipole_D": 3.92, "symmetry_number": 1}, "HBr": {"spin": "singlet", "reacting_bonds": ["H–Br 1.42 Å, order 0.99"], "dipole_D": 0.95, "symmetry_number": 1}}, "reaction_enthalpy_at_298_K_kJ_mol": {"ωB97M-V": 1.7, "PW6B95-D3(BJ)": 7.6, "PBE0-D3(BJ)": 8.0, "r²SCAN-D4": 1.6, "CCSD(T)": 7.7, "range": "6.4 kJ/mol, of values near zero", "signs": "too near zero to tell"}, "of_which_zero_point_kJ_mol": -11.0, "reaction_entropy_at_298_K_J_mol_K": -15.5, "ωB97M-V_reaction_free_energy_at_1_bar_kJ_mol": {"100 °C": 8.0, "200 °C": 10.2, "300 °C": 12.3, "400 °C": 14.5}, "paths": [{"whole_spin": "singlet", "tries": 240, "path": "The lowest found. A lower one may exist.", "stages": [{"saddle_between": "the reactants' complex and the products' complex, by descents in DFT", "imaginary_mode_cm-1": "661i", "enthalpy_over_the_free_reactants_at_298_K_kJ_mol": {"ωB97M-V": 26.2, "PW6B95-D3(BJ)": 31.0, "PBE0-D3(BJ)": 22.8, "r²SCAN-D4": 14.6, "CCSD(T)": 24.5, "range": "16.4 kJ/mol, 69% of their mean size", "signs": "agree"}, "of_which_zero_point_kJ_mol": -11.0, "entropy_at_298_K_J_mol_K": -170.3, "parting": ["Mo–Br 2.97 Å, order 0.40", "H–O 1.34 Å, order 0.26"], "forming": ["Mo–O 1.96 Å, order 0.67", "H–Br 1.58 Å, order 0.66"], "charge_on_the_first_reactants_atoms_e": -0.08, "structure_Å": "Mo 0.00 0.00 0.00; Br -0.37 0.68 2.28; Br -2.10 1.99 -0.68; O 1.10 0.99 -0.74; O 0.78 -1.46 0.17; C -0.36 -1.31 -3.32; H -0.32 -2.12 -4.06; H 0.67 -1.14 -2.94; H -0.70 -0.39 -3.81; C -1.29 -1.70 -2.19; H -2.31 -1.89 -2.55; H -0.93 -2.60 -1.66; O -1.40 -0.64 -1.21; H -2.03 0.54 -1.29"}], "lowest_complexes_found": [{"what": "the reactants' complex", "enthalpy_over_the_free_reactants_at_298_K_kJ_mol": {"ωB97M-V": -49.7, "PW6B95-D3(BJ)": -43.8, "PBE0-D3(BJ)": -43.3, "r²SCAN-D4": -43.5, "range": "6.4 kJ/mol, 14% of their mean size", "signs": "agree"}, "entropy_at_298_K_J_mol_K": -160.7, "parting": ["Mo–Br 2.45 Å, order 0.92", "H–O 0.97 Å, order 0.94"], "forming": ["Mo–O 2.37 Å, order 0.24", "H–Br 2.63 Å, order 0.00"], "charge_on_the_first_reactants_atoms_e": -0.15}]}], "rates": {"°C": [100, 200, 300, 400], "log10_rate_constant_cm3_per_molecule_and_s": {"ωB97M-V": [-19.0, -18.2, -17.6, -17.2], "PW6B95-D3(BJ)": [-19.6, -18.7, -18.0, -17.5], "PBE0-D3(BJ)": [-18.5, -17.8, -17.3, -16.9], "r²SCAN-D4": [-17.3, -16.9, -16.5, -16.3], "CCSD(T)": [-18.7, -18.0, -17.4, -17.0], "range": [2.3, 1.8, 1.5, 1.2]}, "ωB97M-V_log10_chance_per_collision": [-9.5, -8.8, -8.2, -7.8], "ωB97M-V_limited_at_300_°C_by": "a saddle", "ωB97M-V_tunnelling_factor_at_the_highest_saddle": [1.4, 1.2, 1.1, 1.1]}, "run_times": ["search over shapes, conformers and spins, with the learned potential OrbMol-v2, 4 runs (2 to 12 atoms): 14 to 42 s each on 4 vCPUs (AMD EPYC, Intel Xeon).", "ωB97X-D3(BJ) relaxations and vibrations, and single points in four functionals, in PySCF, 2 runs (5 to 12 atoms): 280 to 1,817 s each on 8 vCPUs (AMD EPYC).", "ωB97X-D3(BJ) relaxations and vibrations, and single points in four functionals, in PySCF, 2 runs (2 to 9 atoms): 10 to 112 s each on 4 vCPUs (AMD EPYC, Intel Xeon).", "search for a reaction's path, with the learned potential OrbMol-v2, 2 runs (14 atoms): 303 to 864 s each on 16 vCPUs (AMD EPYC).", "ωB97X-D3(BJ) saddle search and vibrations, and single points in four functionals, in PySCF (14 atoms): 3,607 s on 8 vCPUs (Intel Xeon).", "ωB97X-D3(BJ) relaxation of a complex, its vibrations, and single points in four functionals, in PySCF (14 atoms): 1,528 s on 8 vCPUs (AMD EPYC).", "CCSD(T) in a triple-zeta basis, and MP2 in that and a quadruple-zeta one, in PySCF (14 atoms): 6,483 s on 32 vCPUs (AMD EPYC).", "CCSD(T) in a triple-zeta basis, and MP2 in that and a quadruple-zeta one, in PySCF (5 atoms): 796 s on 8 vCPUs (AMD EPYC).", "CCSD(T) in a triple-zeta basis, and MP2 in that and a quadruple-zeta one, in PySCF, 2 runs (2 to 9 atoms): 6 to 73 s each on 4 vCPUs (AMD EPYC, Intel Xeon).", "CCSD(T) in a triple-zeta basis, and MP2 in that and a quadruple-zeta one, in PySCF (12 atoms): 2,479 s on 16 vCPUs (AMD EPYC)."]}